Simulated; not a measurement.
{"title": "Diffusion of Ge through C49 TiSi₂, as an interstitial", "series": ["Ge in silicides, between the sites", "Guests in C49 TiSi₂, between the sites"], "method": "Plane-wave PAW DFT in our DFT code, in a neutral periodic cell of the ideal crystal, of fixed size, at 0 K, with no zero-point energy or spin–orbit coupling. The learned potential PET-OMat-S 1.0 proposed starting structures, and gives none of the values. r²SCAN relaxed them with quicker settings: a 2×2×2 k-mesh, a smearing of 0.2 eV, coarser grids, larger cores for a host's late metals, and plane waves that fade out around 390 eV. r²SCAN's energies are single points at those structures, on a 5×5×5 mesh (interpolated from a coarser one) with that cutoff at 390 eV and a search for lower electronic and magnetic states, and are extrapolated from a smearing of 0.1 eV to none. PBEsol, RPBE and optB86b-vdW gave single points on the coarse mesh, with spin only where r²SCAN has moments and with those structures stretched to each one's own lattice, and take r²SCAN's correction for the mesh.", "search": "The potential found 23 forms and tried 135 paths between them. r²SCAN then made 21 relaxations, screened the saddles that could matter by single points, and made 6 climbing-image elastic bands, from bent starts. No saddle's vibrations were calculated. The search lets the guest push out a host atom that stays near, but adds no other defect to the ideal crystal. This is diffusion through the perfect lattice, while in a real film grain boundaries are often much faster.", "definitions": "The migration barrier is the highest saddle of the lowest path found on which the guest can travel without end, over the defect's lowest form. The highest saddle over the guest's own element is the solution energy plus the barrier. The guest comes from diamond-cubic Ge. A relaxation volume is by how much the defect would swell the crystal at a fixed shape (which the bulk modulus also assumes), and directions are on the conventional cell's three axes.", "known_errors": "Interstitials' barriers in compounds haven't been checked against measurements. In tests, a final mesh 1.6 times as dense moved 9 barriers by 0.01 eV on average (0.4% of their size, and 0.03 eV at most), and 21 vacancies' formation energies by 0.03 eV on average (1.4% of their size, and 0.13 eV at most). Cells of twice the size moved 14 barriers by 0.09 eV on average (3.0% of their size, and 0.39 eV at most), and 12 vacancies' formation energies by 0.07 eV on average (2.3% of their size, and 0.29 eV at most). VASP in our DFT code's place moved 7 barriers by 0.01 eV on average (0.3% of their size, and 0.02 eV at most), and 4 vacancies' formation energies by 0.01 eV on average (0.3% of their size, and 0.02 eV at most). The search can miss a lower path or form. Of 53 routes that a test searched again, twice as hard and with other potentials, 4 ended with a saddle or a resting form over 0.1 eV lower, and 2 with one that much higher, by up to 23% of the barrier. ", "host": {"name": "C49 TiSi₂", "structure": "ZrSi₂ type (C49)", "space_group": "Cmcm (63)", "r²SCAN lattice constants, Å": [3.527, 13.514, 3.565], "r²SCAN bulk modulus, GPa": 139, "supercell": "120 sites, at least 13.2 Å from their images", "formation energy, eV per atom": {"r²SCAN": -0.55, "PBEsol": -0.67, "RPBE": -0.52, "optB86b-vdW": -0.57}, "r²SCAN mean Bader charges, e": {"Ti": 1.25, "Si": -0.62}, "r²SCAN chemical potentials, in eV from the pure elements'": {"Ti-rich (where Si vacancies cost nothing)": {"Ti": -0.25, "Si": -0.71}, "Si-rich": {"Ti": -1.66, "Si": 0.0}}}, "values": {"migration barrier, eV": {"r²SCAN": 1.37, "PBEsol": 1.37, "RPBE": 1.29, "optB86b-vdW": 1.35}, "solution energy, eV": {"r²SCAN": 4.79, "PBEsol": 4.65, "RPBE": 4.51, "optB86b-vdW": 4.59}, "highest saddle over the guest's own element, eV": {"r²SCAN": 6.15, "PBEsol": 6.02, "RPBE": 5.8, "optB86b-vdW": 5.93}, "directions": "That barrier is for travel along [0 0 1] or any equivalent.", "migration barrier within the (0 1 0) plane or any equivalent, eV": {"r²SCAN": 1.78, "PBEsol": 1.72, "RPBE": 1.65, "optB86b-vdW": 1.71}, "migration barrier in all three dimensions, eV": {"r²SCAN": 1.88, "PBEsol": 1.83, "RPBE": 1.74, "optB86b-vdW": 1.78}, "with the guest never resting on a host atom's site": {"lowest such form over the lowest of all, eV": {"r²SCAN": 1.27, "PBEsol": 1.18, "RPBE": 1.18, "optB86b-vdW": 1.19}, "migration barrier from that form, eV": {"r²SCAN": 1.0, "PBEsol": 1.05, "RPBE": 0.81, "optB86b-vdW": 0.78}}, "agreement": "r²SCAN, PBEsol, RPBE and optB86b-vdW put the migration barrier from 1.29 to 1.37 eV, a spread of 6% of r²SCAN's value."}, "rates": {"about": "Each is log₁₀ of a rate in s⁻¹, as ν exp(−E/kT) with that functional's energy. ν is 3.3 THz, the frequency in a sine-shaped well of the limiting hop's r²SCAN height, length and mass. That leaves out the entropy and the number of equivalent hops, which can add two or more decades, and an error of 0.1 eV is 0.75 decades at 400 °C.", "one interstitial's passages over the highest saddle": {"100 °C": {"r²SCAN": -5.9, "PBEsol": -6.0, "RPBE": -4.9, "optB86b-vdW": -5.7}, "400 °C": {"r²SCAN": 2.3, "PBEsol": 2.3, "RPBE": 2.9, "optB86b-vdW": 2.4}, "800 °C": {"r²SCAN": 6.1, "PBEsol": 6.1, "RPBE": 6.5, "optB86b-vdW": 6.2}}}, "the lowest form, in r²SCAN": {"form": "The guest is on a site of Si, 0.04 Å from its centre. An atom of Si (4.0 Å from the guest) lies off the sites, 2.22 Å from an atom of Si.", "guest's nearest atoms' distances, Å": {"Si": [2.43, 2.5, 3.11], "Ti": [2.6, 2.6, 2.62, 2.62, 2.82, 2.82]}, "guest's moment, μB": 0.0, "relaxation volume, Å³": 22.8, "atoms around the guest (x y z from it, Å)": "Si 0.00 1.60 1.84; Si 0.00 1.83 -1.70; Ti -1.74 -0.69 -1.81; Ti 1.74 -0.69 -1.81; Ti 1.77 -0.64 1.82; Ti -1.77 -0.64 1.82; Ti -1.78 2.19 0.04; Ti 1.78 2.19 0.04; Si 0.00 -2.74 -1.48; Si 1.81 -2.63 0.08; Si -1.81 -2.63 0.08; Si 0.00 -2.63 1.84"}, "the highest saddle, in r²SCAN": {"on a hop in which": "the guest moves 1.93 Å, an atom of Si moves 1.59 Å and an atom of Si moves 1.59 Å", "guest's nearest atoms' distances, Å": {"Si": [2.32, 2.32, 2.68, 2.68], "Ti": [2.51, 2.51, 2.51, 2.52]}, "guest's Bader charge, e": -0.79, "guest's Bader volume, Å³": 16.8, "guest's moment, μB": 0.0, "relaxation volume, Å³": 23.7, "atoms around the guest (x y z from it, Å)": "Si 0.00 2.12 0.93; Si 0.00 -2.12 -0.94; Ti 1.80 -1.51 0.89; Ti 1.80 1.51 -0.89; Ti -1.81 -1.51 0.89; Ti -1.81 1.51 -0.89; Si 0.00 -0.68 2.59; Si 0.00 0.68 -2.59; Ti 1.75 1.45 2.66; Ti -1.75 1.45 2.66; Ti 1.75 -1.45 -2.66; Ti -1.75 -1.45 -2.66"}, "path": {"about": "Energies here are r²SCAN's with the quicker settings, over form A, which is the lowest with the final ones. These hops can be repeated without end, and each round advances the guest by 1.78 Å along [0 0 1] on average.", "forms": {"A": {"energy, eV": 0.0, "form": "The guest is on a site of Si, 0.04 Å from its centre. An atom of Si (4.0 Å from the guest) lies off the sites, 2.22 Å from an atom of Si."}, "B": {"energy, eV": 0.45, "form": "The guest is on a site of Si, 0.41 Å from its centre. An atom of Si (2.3 Å from the guest) lies off the sites, 2.24 Å from an atom of Si."}}, "hops": [{"from": "B", "to": "B", "in which": "the guest moves 1.93 Å, an atom of Si moves 1.59 Å and an atom of Si moves 1.59 Å", "top, eV": 1.37}]}, "run_times": ["r²SCAN relaxation of the perfect supercell, in our DFT code (120 atoms): 64 s on 16 vCPUs (AMD EPYC).", "r²SCAN single points at the full cutoff, on the fine mesh with a search for lower electronic states, and on the coarse mesh, in our DFT code, 8 runs (120 to 121 atoms): 25 to 38 s each on one H100.", "single points in PBEsol, RPBE, optB86b-vdW, in our DFT code, 2 runs (120 to 121 atoms): 12 to 39 s each on one H100.", "relaxations of a reference crystal or molecule in each functional, in our DFT code, 8 runs (2 to 8 atoms): 5 to 69 s each on 8 vCPUs (AMD EPYC).", "a search for forms and paths with the learned potential PET-OMat-S 1.0, which only proposes structures (121 atoms): 904 s on 8 vCPUs (AMD EPYC).", "a stretch of the search for the lowest path, which is many r²SCAN relaxations and elastic bands, in our DFT code (121 atoms): 187 s on one H100."]}